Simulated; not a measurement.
{"material": "amorphous Ge₁₃As₇Se₅₁.₂Te₂₈.₈", "family": "chalcogenide glasses", "design": {"Ge": 13, "As": 7, "Sb": 0, "Si": 0, "Ga": 0, "chalcogens": {"Se": 64, "Te": 36}}, "nominal_atomic_percent": {"Ge": 13, "As": 7, "Se": 51.2, "Te": 28.8}, "method": "One small cell of this glass, which a learned potential quenched from the melt. r²SCAN-D3 in the DFT code relaxed the atoms without spin, in a cell whose volume the potential had set, and HSE06 was run on the result. A gap lies between a cell's highest filled and lowest empty levels at Γ. The gap without tail states leaves about four orbitals per hundred atoms out of each band. The formation energy is from the elements' crystals, with no correction. The quench is many orders of magnitude faster than any real melt's, and the glass has no hydrogen or pores, so a deposited film may be denser or lighter. This composition may crystallise or unmix when it is really melted. In tests r²SCAN-D3 lowered the potential's resting cells by 20 to 75 meV/atom, so the potential's structures are approximate.", "check_against_measurements": "None of these values has been checked against measurements.", "atoms_in_the_cell": {"As": 6, "Ge": 10, "Se": 41, "Te": 23}, "shows_crystalline_order": false, "formation_energy_ev_per_atom": -0.031, "r2scan_gap_ev": 0.656, "r2scan_gap_without_tail_states_ev": 1.312, "hse06_gap_ev": 1.0, "hse06_gap_without_tail_states_ev": 1.803, "relaxation": {"converged": true, "steps": 24, "energy_change_ev": -3.094, "largest_force_left_ev_per_angstrom": 0.049}, "structure_from_the_learned_potential": {"cubic_cell_side_angstrom": 13.839, "positions_angstrom": {"As": [[8.921, 12.885, 4.289], [10.744, 9.058, 7.722], [2.263, 2.927, 12.139], [13.013, 5.049, 5.399], [10.293, 6.565, 7.546], [7.344, 11.114, 10.196]], "Ge": [[5.574, 13.603, 2.454], [10.671, 10.262, 11.234], [11.663, 0.033, 6.539], [8.231, 7.758, 10.447], [4.086, 4.21, 9.415], [3.078, 0.102, 0.16], [2.745, 9.18, 6.048], [13.405, 5.075, 12.283], [3.491, 7.589, 3.172], [11.746, 2.339, 3.911]], "Se": [[3.312, 5.488, 2.137], [13.055, 12.357, 7.748], [12.101, 9.096, 9.714], [3.013, 9.351, 1.609], [6.426, 4.655, 9.119], [6.541, 12.579, 8.463], [8.067, 4.473, 13.517], [7.671, 9.233, 8.679], [4.292, 12.305, 12.775], [4.704, 3.643, 5.689], [5.03, 8.694, 6.414], [2.807, 5.36, 7.745], [10.948, 3.466, 5.956], [0.785, 3.81, 0.017], [9.165, 8.813, 12.361], [11.088, 4.903, 12.803], [3.808, 1.828, 9.295], [3.199, 13.499, 2.469], [13.512, 3.829, 3.385], [8.164, 6.714, 6.35], [9.355, 13.242, 6.638], [0.803, 13.803, 13.314], [11.934, 2.098, 7.685], [6.194, 2.08, 2.345], [2.001, 1.698, 7.794], [12.987, 13.517, 9.802], [11.815, 6.974, 4.544], [13.633, 4.158, 10.089], [2.43, 11.252, 4.923], [12.462, 0.113, 4.306], [4.034, 2.242, 13.672], [12.037, 11.177, 12.993], [6.082, 6.906, 11.064], [5.616, 8.05, 4.17], [9.664, 5.986, 9.783], [3.495, 4.951, 11.585], [1.597, 9.374, 8.133], [9.149, 9.996, 1.748], [1.85, 7.334, 4.858], [9.567, 12.046, 10.131], [9.983, 2.332, 2.31]], "Te": [[6.448, 12.35, 0.324], [4.022, 12.294, 8.761], [3.128, 1.656, 5.515], [6.929, 2.635, 4.794], [1.088, 10.405, 2.905], [1.296, 12.786, 11.004], [9.236, 2.084, 10.411], [11.012, 6.035, 1.253], [13.224, 7.689, 1.227], [11.356, 1.238, 0.473], [3.698, 9.678, 9.592], [10.298, 12.393, 0.561], [6.613, 7.812, 1.096], [5.706, 5.228, 0.958], [8.592, 5.152, 4.371], [5.307, 8.756, 12.627], [9.68, 10.33, 4.159], [7.576, 2.562, 8.235], [6.357, 12.41, 4.602], [12.846, 8.749, 6.125], [0.255, 7.568, 12.468], [0.76, 6.271, 8.997], [7.422, 2.293, 12.453]]}}, "structure_relaxed_by_dft": {"cubic_cell_side_angstrom": 13.839, "positions_angstrom": {"As": [[8.719, 13.199, 4.528], [10.783, 9.328, 7.851], [2.483, 2.53, 11.771], [12.787, 5.28, 5.66], [10.398, 6.849, 7.626], [7.36, 11.284, 10.205]], "Ge": [[5.506, 13.402, 2.577], [10.629, 10.354, 11.281], [11.638, 0.367, 6.643], [8.16, 7.825, 10.547], [4.199, 4.171, 9.218], [3.111, 13.601, 13.838], [2.751, 9.091, 6.115], [0.101, 4.962, 12.343], [3.521, 7.322, 3.256], [11.55, 2.722, 3.871]], "Se": [[3.449, 5.352, 2.058], [13.133, 12.478, 7.503], [12.08, 9.088, 9.864], [2.756, 9.023, 1.679], [6.333, 4.798, 8.361], [6.463, 12.491, 8.317], [8.426, 4.188, 13.6], [7.586, 9.316, 8.813], [4.101, 11.555, 13.221], [3.101, 3.059, 4.566], [5.031, 8.659, 6.482], [2.806, 5.418, 7.748], [10.588, 3.954, 5.859], [1.25, 3.419, 13.724], [8.933, 9.11, 12.397], [11.562, 4.692, 13.046], [3.913, 1.814, 8.875], [3.126, 13.524, 2.383], [13.425, 4.17, 3.61], [8.354, 6.892, 6.355], [9.319, 13.497, 6.862], [0.853, 13.597, 13.025], [12.087, 2.347, 7.713], [6.337, 1.824, 2.485], [1.684, 1.811, 8.035], [12.828, 12.893, 9.822], [11.886, 7.283, 4.652], [13.706, 4.149, 10.137], [2.452, 11.148, 4.914], [12.04, 0.418, 4.301], [4.331, 1.599, 13.001], [12.031, 11.177, 13.034], [6.243, 6.618, 11.288], [5.556, 8.227, 4.157], [9.678, 6.17, 9.801], [3.675, 4.615, 11.486], [1.627, 9.303, 8.242], [9.115, 10.71, 1.926], [1.882, 7.209, 4.96], [9.615, 12.175, 10.154], [9.964, 2.874, 2.031]], "Te": [[6.355, 12.259, 0.299], [4.077, 12.383, 9.308], [2.094, 0.993, 5.689], [5.616, 2.801, 4.735], [1.017, 10.28, 3.032], [1.127, 11.983, 11.006], [9.409, 2.316, 10.1], [11.098, 6.674, 0.721], [13.697, 7.432, 1.254], [12.038, 2.421, 0.642], [3.717, 9.68, 9.709], [10.268, 12.466, 0.463], [6.771, 7.442, 1.226], [5.998, 4.834, 1.131], [8.983, 5.462, 4.304], [5.243, 8.281, 12.893], [10.014, 10.928, 4.279], [7.501, 2.541, 8.105], [6.225, 12.319, 4.842], [12.819, 9.187, 6.13], [0.696, 7.472, 12.446], [0.879, 6.322, 9.115], [7.993, 1.986, 12.427]]}}, "run_times": ["a learned potential's quench at 0.5 K/ps in LAMMPS, 4 melts to a run, 4 runs (399 to 400 atoms): 5,298 to 5,511 s each on 4 vCPUs (AMD EPYC).", "a learned potential's quench of 6 small cells in LAMMPS (80 atoms): 155 s on 4 vCPUs (Intel Xeon).", "r²SCAN-D3 relaxation, 6 runs (79 to 81 atoms): 175 to 844 s each on 16 vCPUs (AMD EPYC).", "r²SCAN-D3 single point, 6 runs (79 to 81 atoms): 11 to 38 s each on 16 vCPUs (AMD EPYC, Intel Xeon).", "HSE06 single point, 6 runs (79 to 81 atoms): 38 to 99 s each on 16 vCPUs (AMD EPYC, Intel Xeon)."]}